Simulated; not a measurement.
{"reaction": "Nb(OH)2Cl3 + H2O → Nb(OH)3Cl2 + HCl", "what": "Protolysis in the gas: the OH of H2O takes the place of Cl on Nb, and that leaves with its H.", "about": "One reaction of two uncharged molecules in the gas. The first is a precursor for atomic layer or chemical vapour deposition, a fragment of one or the product of its earlier exchanges, and the other a co-reactant, etchant, by-product or radical that it may meet. Such reactions run where doses overlap, and are only analogues of those on a surface. The reaction was listed by rule, so the same pair may react faster in another way, and its molecules may never have been made. Each is taken as a monomer, though some, such as BH3 and many of Al's, dimerise. Formulas show which atoms are joined, and no multiple bonds.", "method": {"program": "PySCF 2.15.1, in Gaussian basis sets with density fitting. Elements beyond Kr have scalar-relativistic core potentials, and lighter ones no relativity.", "search": "The learned potential OrbMol-v2 searched each molecule's shapes, conformers and spins. It sought the path from random guesses with the bonds half made, and by drawing the free molecules together, and followed each saddle down on both sides. Isomers of one complex are taken to interconvert freely.", "structures": "The lowest few forms of each molecule and the lowest path's saddles were relaxed in ωB97X-D3(BJ), in def2-TZVP with def2-SVP on C and H. So were that path's intermediates, and the reactants' complex and the deepest one where the potential binds them by over 34 kJ/mol, in one whole spin. That functional also gave the harmonic vibrations (by finite differences), the dipoles, the Mayer bond orders and the Hirshfeld charges, whose free atoms are spherical, spin-restricted Hartree–Fock ones.", "energies": "Single points on those structures in def2-TZVPD, with no counterpoise correction. ωB97M-V is the main method, and each molecule has the spin that is lowest in it. Open shells are unrestricted, and so is a singlet saddle, pair's complex or molecule with a partly filled d shell, where ωB97X-D3(BJ) finds that lower. Those states were tested for stability only in that functional, from which the others start. The d⁰ molecules of Cr, Ru and Os were tested too, unless a doubt says otherwise, but are taken as open shells only where all four functionals prefer that by 8 kJ/mol or more, since exact exchange favours it. Other singlet molecules are restricted and untested. r²SCAN has no exact exchange, and usually puts barriers too low. Spin–orbit coupling is left out, but for the levels of free O, OH and halogen atoms, which are from separate first-order PBE0 runs in our DFT code.", "CCSD(T)": "On restricted Hartree–Fock orbitals with a frozen core, in def2-TZVPP, plus MP2's change on going to def2-QZVPP. It isn't extrapolated to a complete basis. Transition metals' outer s and p shells, and the d shells of Ga to Br and In to I, are correlated in these valence bases with no counterpoise correction, which overbinds their saddles and complexes (by up to 26 kJ/mol, or 39%, in a few tests in MP2).", "thermal_terms": "Ideal gases at 1 bar, of rigid rotors with unscaled harmonic vibrations, each in one conformer. The entropy of modes under about 100 cm⁻¹ is damped by Grimme's formula. All the methods share these terms.", "rates": "Transition-state theory from the free reactants over each saddle, with Eckart's tunnelling. That is in series with their meeting, as hard spheres 5 Å across, and with the products' parting, by detailed balance with such a meeting (or for a single product, with its falling apart at kT/h). They're forward rates, in the limit of high pressure, with any complex in a steady state. An error of 10 kJ/mol changes one eightfold at 300 °C. The shared entropies' error can be tenfold too, and isn't in the spread."}, "known_errors": ["Against measurements on small molecules, ωB97M-V missed three of our five marks. Its reaction enthalpies are off by 7 kJ/mol on average (8%) in 27 cases with no transition metal, which passed, and by 20 (24%) in 14 with one, which missed. Its 16 rates of abstraction are off threefold on average, which passed. Its 12 other rates are off twentyfold, and their changes between like cases by 106%, which missed. The worst are its only two of transition metals: Ti(NMe2)4 with NH3 is ten million times too slow, for no known reason, and Fe(CO)4 with H2, which changes spin, 20,000 times too fast. Its 20 activation energies are off by 7 kJ/mol (42%), which missed. In that order CCSD(T), which lacks that Ti case, is off by 6%, 16%, elevenfold, eightfold and 21%. Four more cases have no calculated rate. Nearly all the rates are of silanes and germanes, and none is of Mo, W, Ru, Rh or Ir, nor of an exchange between centres, a silylation, an addition to an oxo or a transfer of O.", "In 47 random cases with a rate, most of them small, a separate search from other random starts gave one over ten times higher in 1 (2%), by 300,000 times, and over ten times lower in 2.", "DFT refines only the potential's lowest saddle for a stage, unless that fails. "], "molecules": {"Nb(OH)2Cl3": {"spin": "singlet", "reacting_bonds": ["Nb–Cl 2.27 Å, order 1.07"], "charges_e": ["Nb +0.85"], "dipole_D": 0.98, "symmetry_number": 2}, "H2O": {"spin": "singlet", "reacting_bonds": ["H–O 0.96 Å, order 1.00"], "dipole_D": 2.05, "symmetry_number": 2}, "Nb(OH)3Cl2": {"spin": "singlet", "reacting_bonds": ["Nb–O 1.87 Å, order 1.10"], "charges_e": ["Nb +0.92"], "dipole_D": 1.81, "symmetry_number": 1}, "HCl": {"spin": "singlet", "reacting_bonds": ["H–Cl 1.28 Å, order 0.99"], "dipole_D": 1.26, "symmetry_number": 1}}, "reaction_enthalpy_at_298_K_kJ_mol": {"ωB97M-V": -1.1, "PW6B95-D3(BJ)": 7.3, "PBE0-D3(BJ)": 7.8, "r²SCAN-D4": 4.2, "CCSD(T)": 4.2, "range": "8.9 kJ/mol, of values near zero", "signs": "too near zero to tell"}, "of_which_zero_point_kJ_mol": -6.8, "reaction_entropy_at_298_K_J_mol_K": 6.1, "ωB97M-V_reaction_free_energy_at_1_bar_kJ_mol": {"100 °C": -3.5, "200 °C": -4.5, "300 °C": -5.6, "400 °C": -6.8}, "paths": [{"whole_spin": "singlet", "tries": 312, "path": "The lowest found. A lower one may exist.", "stages": [{"saddle_between": "the reactants' complex and the products' complex, by descents in DFT", "imaginary_mode_cm-1": "364i", "enthalpy_over_the_free_reactants_at_298_K_kJ_mol": {"ωB97M-V": 2.1, "PW6B95-D3(BJ)": 8.6, "PBE0-D3(BJ)": 3.2, "r²SCAN-D4": -5.8, "CCSD(T)": 7.7, "range": "14.4 kJ/mol, of values near zero", "signs": "differ"}, "of_which_zero_point_kJ_mol": -4.3, "entropy_at_298_K_J_mol_K": -144.5, "parting": ["Nb–Cl 2.88 Å, order 0.40", "H–O 1.45 Å, order 0.22"], "forming": ["Nb–O 2.04 Å, order 0.74", "H–Cl 1.40 Å, order 0.70"], "charge_on_the_first_reactants_atoms_e": 0.06, "structure_Å": "Nb 0.00 0.00 0.00; Cl 1.39 -1.91 0.02; Cl -1.01 -1.14 -2.45; Cl 0.99 0.99 1.78; O -1.44 -0.91 0.71; H -2.01 -1.64 0.47; O -0.93 1.48 -0.65; H -0.71 2.07 -1.38; O 1.12 0.41 -1.65; H 1.93 -0.11 -1.69; H 0.15 -0.35 -2.40"}], "lowest_complexes_found": [{"what": "the reactants' complex", "enthalpy_over_the_free_reactants_at_298_K_kJ_mol": {"ωB97M-V": -68.3, "PW6B95-D3(BJ)": -60.1, "PBE0-D3(BJ)": -59.1, "r²SCAN-D4": -61.0, "range": "9.2 kJ/mol, 15% of their mean size", "signs": "agree"}, "entropy_at_298_K_J_mol_K": -128.6, "parting": ["Nb–Cl 2.35 Å, order 0.99", "H–O 0.97 Å, order 0.94"], "forming": ["Nb–O 2.35 Å, order 0.34", "H–Cl 2.68 Å, order 0.00"], "charge_on_the_first_reactants_atoms_e": -0.17}]}], "rates": {"°C": [100, 200, 300, 400], "log10_rate_constant_cm3_per_molecule_and_s": {"ωB97M-V": [-14.2, -14.0, -13.8, -13.6], "PW6B95-D3(BJ)": [-15.1, -14.7, -14.4, -14.1], "PBE0-D3(BJ)": [-14.4, -14.1, -13.9, -13.7], "r²SCAN-D4": [-13.2, -13.1, -13.1, -13.0], "CCSD(T)": [-15.0, -14.6, -14.3, -14.0], "range": [1.9, 1.6, 1.3, 1.1]}, "ωB97M-V_log10_chance_per_collision": [-4.9, -4.8, -4.6, -4.5], "ωB97M-V_limited_at_300_°C_by": "a saddle", "ωB97M-V_tunnelling_factor_at_the_highest_saddle": [1.1, 1.1, 1.1, 1.0]}, "run_times": ["search over shapes, conformers and spins, with the learned potential OrbMol-v2, 4 runs (2 to 9 atoms): 10 to 70 s each on 4 vCPUs (AMD EPYC, Intel Xeon).", "ωB97X-D3(BJ) relaxations and vibrations, and single points in four functionals, in PySCF, 2 runs (8 to 9 atoms): 1,070 to 1,146 s each on 8 vCPUs (AMD EPYC).", "ωB97X-D3(BJ) relaxations and vibrations, and single points in four functionals, in PySCF, 2 runs (2 to 3 atoms): 8 to 18 s each on 4 vCPUs (AMD EPYC).", "search for a reaction's path, with the learned potential OrbMol-v2, 2 runs (11 atoms): 273 to 435 s each on 16 vCPUs (AMD EPYC).", "ωB97X-D3(BJ) saddle search and vibrations, and single points in four functionals, in PySCF (11 atoms): 1,773 s on 8 vCPUs (AMD EPYC).", "ωB97X-D3(BJ) relaxation of a complex, its vibrations, and single points in four functionals, in PySCF (11 atoms): 1,020 s on 8 vCPUs (AMD EPYC).", "CCSD(T) in a triple-zeta basis, and MP2 in that and a quadruple-zeta one, in PySCF, 3 runs (8 to 11 atoms): 837 to 2,841 s each on 16 vCPUs (AMD EPYC, Intel Xeon).", "CCSD(T) in a triple-zeta basis, and MP2 in that and a quadruple-zeta one, in PySCF, 2 runs (2 to 3 atoms): 4 to 5 s each on 4 vCPUs (AMD EPYC)."]}